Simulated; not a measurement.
{"property": "nucleation of a metal on a surface: a small cluster, flat against heaped", "metal": "Zn", "atoms": 5, "substrate": "bare GaAs(110)", "series": ["Zn clusters on bare GaAs(110), by the number of atoms", "Clusters of 5 atoms on bare GaAs(110), by the metal", "Clusters of 5 Zn atoms, by the substrate"], "slab": "The slab was cut from the bulk crystal, with 5 atomic layers and a bare, relaxed back. The lowest 2 are held. Its cell has 60 atoms.", "method": "Plane-wave PAW DFT, with a dipole correction, a 2×2 k-mesh shifted off Γ and 0.03 eV of Gaussian smearing, from which the energies are extrapolated to none. r²SCAN+rVV10 (cutoff 450 eV) chose the structures. PBEsol (420 eV) and rev-vdW-DF2 (420 eV) relaxed those again wherever they give a value, with no wider search. All are on r²SCAN+rVV10's lattice. In the DFT code each final energy had a search for lower electronic states with collinear spins, which doesn't try every magnetic order. There is no spin–orbit, zero-point or thermal term, and no vibrations were calculated. The free atom is in each method's lowest state, which needn't be the real atom's.", "search": "The learned potentials PET-MAD-S v1.6.0 and PET-OMat-S v1.0.0 (with D3) and a third one relaxed 510 random, grown and altered starts, and any that split or came within 4.3 Å of its periodic image was dropped. r²SCAN+rVV10 at 450 eV on a 1×1 k-mesh shifted off Γ began to relax 21 of their low structures, and went on with 8, of which 3 had the full settings. A potential also chose some of the relaxations' steps, but every structure here ends on DFT's own forces (at most 0.06 eV/Å, or 0.08 in the other relaxed methods).", "definitions": "A cluster is heaped if an atom sits on top of others, or stands over 1.2 Å above one and clearly further from the slab, so an upright one counts. Any other is called flat, and can be tilted, puckered or even three-dimensional. Either may be a saddle. One under which a bond of the slab has parted counts apart, as reacted. Reactions, alloying and defects weren't searched for. But for their difference, the energies are of the lower of flat and heaped, and a positive binding is a gain.", "known_errors": "This method missed our own marks against measurements. In r²SCAN+rVV10, dimers' binding on metals had a median error of 47% (0.09 eV; always guessing the measured median gives 34%), too strong in 6 of 14, with the right sign in 10 of 11 changes over 0.1 eV. Lone atoms' binding, nearly all on metals, had a median error of 26% (0.53 eV; always guessing the measured median gives 15%), too strong in 21 of 26, with the right sign in 48 of 62 changes over 0.1 eV. Whether the flat cluster of six is the lower gave the observed wetting in 50 of 59 pairs, and wrongly said 'wets' in 9 and 'does not wet' in 0, while guessing that metals alone are wetted gets 50. No nitride, silica or passivated face was among these. A search of twice the effort from another seed, on 25 random pairs of this sort, ended over 0.1 eV lower for 8 of 129 structures and as much higher for 1 (by at most 1.2 eV, or 11% of that one's binding against free atoms). It found 6 forms that the first hadn't, and missed 3. With a denser mesh (and a metal one layer thicker) or a wider sheet, the binding per atom of 12 clusters of four against free atoms moved by at most 0.09 eV (2%). Heaped less flat moved by at most 0.11 eV (10% of its mean size), but for one case whose new search missed the lowest heap, by 2.0 eV.", "doubts": ["Some of these results are doubtful; see the notes after them."], "note": "Its flat form's atoms differ in height by 1.8 Å, so that form isn't a level layer.", "energies_eV": {"heaped less flat, for the whole cluster (positive if flat is lower)": {"r²SCAN+rVV10": 0.13, "PBEsol": 0.08}, "binding per atom, against lone adatoms": {"r²SCAN+rVV10": 0.05, "PBEsol": 0.03, "rev-vdW-DF2": 0.01}, "binding of the last atom, against a lone adatom": {"r²SCAN+rVV10": 0.14, "PBEsol": 0.12, "rev-vdW-DF2": 0.03}, "energy per atom over the bulk metal": {"r²SCAN+rVV10": 0.62, "PBEsol": 0.58, "rev-vdW-DF2": 0.42}, "binding per atom, against free atoms": {"r²SCAN+rVV10": 1.07, "PBEsol": 1.0, "rev-vdW-DF2": 0.68}, "binding against two clusters, of 3 and 2 atoms": {"r²SCAN+rVV10": 0.19, "PBEsol": 0.04, "rev-vdW-DF2": 0.1}}, "agreement_on_the_sign": {"heaped less flat, for the whole cluster (positive if flat is lower)": "all 2 methods agree", "binding per atom, against lone adatoms": "too close to tell, as a value is within 0.04 eV of zero"}, "changes_of_form": ["In rev-vdW-DF2 the flat cluster became heaped."], "structures_in_r²SCAN+rVV10": {"surface_cell_ang": [[11.98, 0.0], [0.0, 11.3]], "flat": {"shape": "three-dimensional", "raised_atoms": 0, "distances_between_neighbours_ang": [2.37, 2.4, 2.49, 2.82], "each_atom's_nearest_in_the_slab_ang": ["As 2.47, Ga 2.58", "Ga 2.52, As 2.54", "As 2.88", "Ga 2.42", "As 2.94, Ga 2.97"], "heights_over_the_clean_slab's_highest_atom_but_H_ang": [0.78, 0.73, 2.57, 1.5, 2.04], "largest_move_of_a_slab_atom_but_H_ang": 0.75, "bader_charge_e": 0.84, "atoms'_Hirshfeld_moments_muB": [0.0, 0.0, 0.0, 0.0, 0.0], "moment_of_the_cell_muB": 0.0, "highest_filled_and_lowest_empty_level_on_the_mesh_from_the_vacuum_eV": [-4.61, -3.73], "binding_within_the_cluster_lifted_off_and_frozen_eV": 0.42, "binding_of_that_frozen_cluster_to_the_slab_eV": 4.92, "distance_to_its_periodic_image_ang": 5.6, "atoms_from_its_middle_ang": ["Zn -1.98 -2.24 -0.74", "Zn 1.43 -2.23 -0.79", "Zn 0.21 1.56 1.04", "Zn 0.86 3.57 -0.02", "Zn -0.52 -0.66 0.52"], "nearest_slab_atoms_ang": ["Ga 0.93 5.40 -1.61", "As -1.12 -4.35 -1.69", "Ga 0.97 -0.05 -1.97", "As 2.77 -4.23 -1.61", "Ga -2.97 -0.11 -1.79", "As -0.99 1.36 -1.56", "As 0.88 -1.59 -3.87", "Ga -1.10 -3.05 -3.81", "As -3.07 -1.58 -3.79", "As 2.90 1.38 -1.52"]}, "heaped": {"shape": "three-dimensional", "raised_atoms": 1, "distances_between_neighbours_ang": [2.5, 2.5, 2.53, 2.87], "each_atom's_nearest_in_the_slab_ang": ["As 3.09, As 3.25, Ga 3.26", "Ga 2.46, As 2.50", "Ga 3.02, As 3.12", "Ga 2.45, As 2.58", "Ga 2.50, As 2.52"], "heights_over_the_clean_slab's_highest_atom_but_H_ang": [2.46, 0.74, 2.24, 0.98, 1.01], "largest_move_of_a_slab_atom_but_H_ang": 0.74, "bader_charge_e": 0.89, "atoms'_Hirshfeld_moments_muB": [0.0, 0.0, 0.0, 0.0, 0.0], "moment_of_the_cell_muB": 0.0, "highest_filled_and_lowest_empty_level_on_the_mesh_from_the_vacuum_eV": [-4.48, -3.72], "binding_within_the_cluster_lifted_off_and_frozen_eV": 0.59, "binding_of_that_frozen_cluster_to_the_slab_eV": 4.62, "distance_to_its_periodic_image_ang": 5.9, "atoms_from_its_middle_ang": ["Zn -0.92 1.48 0.97", "Zn -1.46 -2.16 -0.75", "Zn 0.44 -0.63 0.76", "Zn -0.15 3.34 -0.50", "Zn 2.10 -2.03 -0.48"], "nearest_slab_atoms_ang": ["Ga -0.59 5.48 -1.59", "Ga -0.87 -0.06 -1.90", "Ga 3.24 -0.13 -1.63", "As -2.54 -4.27 -1.55", "As 1.35 -4.17 -1.60", "As 1.13 1.36 -1.54", "As -2.74 1.45 -1.53", "As -0.69 -1.53 -3.84", "Ga -2.64 -2.99 -3.72", "As -0.72 4.19 -3.72"]}}, "lone_adatom": {"binding_against_the_free_atom_eV": {"r²SCAN+rVV10": 1.02, "PBEsol": 0.97, "rev-vdW-DF2": 0.67}, "in_r²SCAN+rVV10": {"each_atom's_nearest_in_the_slab_ang": ["Ga 2.45, As 2.58"], "heights_over_the_clean_slab's_highest_atom_but_H_ang": [0.76], "largest_move_of_a_slab_atom_but_H_ang": 0.52, "bader_charge_e": 0.26, "atoms'_Hirshfeld_moments_muB": [0.0], "moment_of_the_cell_muB": 0.0, "highest_filled_and_lowest_empty_level_on_the_mesh_from_the_vacuum_eV": [-5.26, -3.7]}}, "free_atom's_unpaired_electrons": {"r²SCAN+rVV10": 0.0, "PBEsol": 0.0, "rev-vdW-DF2": 0.0, "HSE06+D3(BJ)": 0.0}, "bulk_metal_cohesive_energy_eV": {"r²SCAN+rVV10": 1.69, "PBEsol": 1.58, "rev-vdW-DF2": 1.1}, "clean_slab_in_r²SCAN+rVV10": {"band_edges_from_the_vacuum_on_a_2x2_mesh_through_Gamma_eV": [-5.17, -4.16]}, "other_runs": "Those of the lone adatom, the clean slab and the other references are in this pair's record of two atoms, and each smaller cluster's in its own.", "notes_on_the_results": {"doubts": ["Under the heaped cluster of 4, a slab atom over 4.5 Å away moved by 1.3 Å, so its energy may include a change of the surface itself.", "The program questioned the state or energy of the heaped cluster of 4 in HSE06+D3(BJ) (dispersion_reference_change)."]}, "run_times": ["relaxations with a learned potential, and not DFT, 5 runs (65 atoms): 1 to 20 s each on one shared H100.", "search for a cluster's structures on the learned potential PET-MAD-S v1.6.0 (65 atoms): 476 s on 8 vCPUs (AMD EPYC).", "search for a cluster's structures on the learned potential PET-OMat-S v1.0.0 (65 atoms): 351 s on 8 vCPUs (AMD EPYC).", "r²SCAN+rVV10 points of a first look at a cluster, in the DFT code, 9 runs (65 atoms): 11 to 17 s each on one H100.", "r²SCAN+rVV10 points of a first look at a cluster (first steps chosen on PET-MAD-S v1.6.0, corrected to them), in the DFT code, 8 runs (65 atoms): 18 to 29 s each on one H100.", "r²SCAN+rVV10 points of a first look at a cluster (first steps chosen on PET-OMat-S v1.0.0, corrected to them), in the DFT code, 4 runs (65 atoms): 16 to 20 s each on one H100.", "r²SCAN+rVV10 points that relax a cluster (first steps chosen on PET-MAD-S v1.6.0, corrected to them), in the DFT code, 3 runs (65 atoms): 15 to 24 s each on one H100.", "r²SCAN+rVV10 points that relax a cluster (first steps chosen on PET-OMat-S v1.0.0, corrected to them), in the DFT code, 2 runs (65 atoms): 17 to 18 s each on one H100.", "r²SCAN+rVV10 points that relax a cluster, in the DFT code, 3 runs (65 atoms): 8 to 15 s each on one H100.", "r²SCAN+rVV10 points that relax a cluster, with the search for lower states (first steps chosen on PET-OMat-S v1.0.0, corrected to them), in the DFT code (65 atoms): 33 s on one H100.", "r²SCAN+rVV10 points that relax a cluster, with the search for lower states (first steps chosen on PET-MAD-S v1.6.0, corrected to them), in the DFT code (65 atoms): 25 s on one H100.", "r²SCAN+rVV10 points that relax a cluster, with the search for lower states, in the DFT code (65 atoms): 29 s on one H100.", "PBEsol points that relax a cluster, with the search for lower states (first steps chosen on PET-OMat-S v1.0.0, corrected to them), in the DFT code (65 atoms): 20 s on one H100.", "rev-vdW-DF2 points that relax a cluster, with the search for lower states (first steps chosen on PET-OMat-S v1.0.0, corrected to them), in the DFT code (65 atoms): 34 s on one H100.", "r²SCAN+rVV10 single points of a cluster lifted off its slab, with the search for lower states, in the DFT code, 2 runs (5 atoms): 9 to 11 s each on one H100.", "PBEsol points that relax a cluster, with the search for lower states, in the DFT code (65 atoms): 16 s on one H100.", "rev-vdW-DF2 points that relax a cluster, with the search for lower states, in the DFT code (65 atoms): 34 s on one H100."]}